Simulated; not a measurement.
{"title": "Electromigration barriers: the Lu interstitial in Al2Lu", "crystal": {"formula": "Al2Lu", "structure": "C15", "space group": "Fd-3m (227)", "r²SCAN conventional cell's edges in Å, and its angles": [7.704, 7.704, 7.704, 90.0, 90.0, 90.0]}, "method": "Plane-wave PAW DFT in our DFT code, in a periodic cell of 96 sites, at the perfect crystal's lattice at 0 K, with no spin–orbit coupling or zero-point energy. The learned potential PET-MAD proposed the starting structures, and gives none of the values. Structures and vibrations are r²SCAN's, without spin, with 0.25 eV of Gaussian smearing and k-points about 0.24 Å⁻¹ apart. Energies are single points on an interpolated mesh that is three times as fine, extrapolated from 0.15 eV of smearing to none, each with a search for lower electronic and magnetic states at 0.41 Å⁻¹. PBEsol and RPBE take those structures, scaled to their own volumes of the crystal. The smooth cutoff's middle is 360 eV in r²SCAN and 360 eV in the others. Each energy is corrected to zero pressure, by r²SCAN's stress and bulk modulus. The vibrations of the saddle of hop 1, the saddle of hop 3 and the saddle of hop 4 were run separately.", "lab_check": "This method missed its lab check. The main method differed from the measured values of 12 energies of vacancies' formation and migration by 12% on average; 5 elements' activation energies of self-diffusion by 3% on average; 5 elements' diffusion coefficients at high temperatures by a factor of 6.9 on average (all too low); 7 tracers' activation energies in compounds by 27% on average (5 too high); and 4 tracers' diffusion coefficients in compounds by a factor of 110 on average (all too low). Those are in Al, Co, Cu, Mo, MoSi2, Ni2Si, Ni3Al, NiAl, TiAl and W, and we found no firm value for Ru, Rh or Ir. Only the compounds' tracers were outside our limits. Compounds were taken as exactly stoichiometric, though a slight excess of one element can move their energies by more than these misses.", "our_tests": "In r²SCAN, in five or six crystals of high symmetry, cells of over twice the size moved 24 single defects' formation energies by 2% on average (0.13 eV at most), and 10 vacancies' barriers by 2% (0.08 eV). One of those cells' 9 searches for an interstitial missed its lowest form, by 0.2 eV. Denser k-points moved such energies by under 1% on average, and prefactors by up to threefold. A second search, on another potential, repeated 20 of 20 defects' barriers, and VASP's single points differed on 13 by under 1% on average (0.04 eV at most). A search can still miss a lower form or route. ", "about": "As this defect travels it carries 1 Lu atom with it. A migration barrier is the highest saddle of the lowest route found on which the defect advances without end, over the lowest form that has the same atoms, which needn't lie on that route. How much it carries depends on its number too, so the activation energy adds its formation energy, with atoms taken from or given to the bulk. That is an effective energy at 300 °C, with the chemical potentials that the bulk's single defects set at the exact composition. Rates are from classical harmonic transition-state theory, with the forms in equilibrium with each other, and are poor for barriers under about 0.15 eV. All methods use r²SCAN's vibrations of all the free atoms, in which any mode under 1.0 THz counts as that, but for a saddle's unstable one. Diffusion is that of a walk on the listed hops. A hop with no prefactor of its own takes that of r²SCAN's limiting one, and a form with no vibrations of its own takes the entropy of r²SCAN's lowest. The walk's count of parallel paths can be threefold off. The temperatures stand for a working chip, an accelerated test and the hottest step in making its wiring, at zero pressure. The current's force isn't calculated here. Lengths are in Å, volumes in Å³, charges in e and moments in μB. Bader charges are rough, and are left out where the program found their basins unstable. In r²SCAN the Lu interstitial rests at 0 K as Lu on Al's site and Al interstitial, which is 1.37 eV lower, and its barrier counts from there.", "search": {"about": "The potential tried the extra atom's hops, alone and in exchange with a neighbour. The defect could have at most two further misplaced atoms or empty sites, within about 5 Å. It sought no saddle over 7 eV. r²SCAN screened the likely hops by single points, and refined the lowest routes by climbing-image elastic bands.", "on the potential": {"forms": 10, "elastic bands": 840}, "in r²SCAN": {"single points": 26, "relaxations": 4, "elastic bands": 5}}, "effective formation energy of its lowest form, eV": {"r²SCAN": 4.99, "PBEsol": 4.59, "RPBE": 4.48, "spread": "0.52 eV, or 11% of their mean size"}, "binding energy of form 1 against its parts far apart (Lu on Al's site and Al interstitial), in eV, positive if bound": {"r²SCAN": 0.83, "PBEsol": 0.73, "RPBE": 0.72}, "supercell": [[7.7037, 7.7037, 7.7037], [-7.7037, 7.7037, 7.7037], [7.7037, -7.7037, 7.7037]], "perfect crystal, in r²SCAN": {"Al": {"mean Bader charge": -0.65, "mean Bader volume": 20.22}, "Lu": {"mean Bader charge": 1.3, "mean Bader volume": 16.65}}, "forms, with energies over each method's lowest": [{"form": 1, "energy, eV": {"r²SCAN": 0.0, "PBEsol": 0.0, "RPBE": 0.0}, "in r²SCAN": {"parts": [{"part": "Lu on Al's site", "neighbours": {"Al": "4 at 2.85, 2 at 2.91, 1 at 2.97", "Lu": "2 at 3.12, 2 at 3.33, 1 at 3.37, 1 at 3.39"}}, {"part": "Al interstitial", "neighbours": {"Al": "1 at 2.43, 2 at 2.45", "Lu": "1 at 2.47, 1 at 2.97"}}], "the parts' distances from each other, from an antisite's lattice site": [3.17], "other atoms far off any site, with that distance": [["Lu", 0.97]], "structure": {"elements, in order": "Al64Lu33", "positions": [[10.5531, -2.8767, 10.508], [2.6929, 2.6947, 4.3619], [-2.8778, 10.5526, 10.5073], [8.7187, 4.8115, 8.6783], [6.8943, 4.8745, 6.7758], [6.863, 2.8508, 8.7302], [1.0001, 10.5815, 14.4697], [8.6712, 0.94, 12.5291], [6.748, 0.9377, 10.6048], [6.7474, -0.9751, 12.5219], [8.6466, -0.9584, 10.5774], [4.8208, -2.8969, 4.8118], [2.9138, -2.9004, 2.892], [10.5994, 2.8755, 12.5224], [-2.8849, 2.8773, 10.6006], [8.6538, -2.8794, 8.6438], [6.7368, -2.8857, 6.7234], [6.7251, -4.7892, 8.6495], [0.9601, 2.8991, 14.413], [4.8121, 8.7182, 8.678], [10.5814, 1.0002, 14.4694], [2.8499, 6.8639, 8.7308], [4.8734, 6.8945, 6.7747], [4.8146, 4.8144, 12.5621], [2.8542, 4.8621, 10.7115], [2.8879, 2.8878, 12.5239], [4.8618, 2.855, 10.7108], [0.8796, 0.8796, 4.7534], [-0.9769, 0.9867, 2.882], [6.7225, 6.7225, 12.5437], [0.9874, -0.9771, 2.8824], [8.6627, 4.8054, 16.375], [6.7334, 4.7957, 14.4588], [6.7584, 2.8584, 16.3482], [8.6692, 2.8756, 14.449], [4.7916, 1.0459, 8.646], [2.7095, 0.6088, 6.6226], [2.8975, -0.9696, 8.6915], [4.8261, -0.9695, 6.7492], [0.94, 8.6713, 12.5292], [-0.9587, 8.6466, 10.5775], [-0.9749, 6.7473, 12.5219], [0.9373, 6.748, 10.6049], [-2.8964, 4.8204, 4.8117], [2.8772, -2.8853, 10.6004], [2.8756, 10.5991, 12.5224], [-2.9002, 2.9132, 2.892], [4.8055, 8.663, 16.3751], [2.8754, 8.6693, 14.4493], [2.8583, 6.7588, 16.3484], [4.7957, 6.7338, 14.4586], [1.0452, 4.792, 8.6473], [-0.9692, 4.8261, 6.7492], [-0.969, 2.8973, 8.6914], [0.6122, 2.7114, 6.6223], [0.9715, 0.9718, 12.4817], [-0.9421, 0.9766, 10.5724], [6.766, 6.7671, 20.2128], [0.9762, -0.9421, 10.5724], [-2.8793, 8.6537, 8.6433], [2.8992, 0.9599, 14.4128], [-4.7889, 6.7247, 8.6495], [-2.8855, 6.7366, 6.7232], [3.0355, 3.0303, 6.7439], [0.0261, 0.0262, -0.0077], [1.8674, 1.8667, 1.7974], [3.8494, -0.0421, 3.8174], [5.7579, 1.9115, 5.854], [3.8527, -3.8304, 7.7074], [5.7766, -1.9202, 9.6349], [7.6811, 0.006, 7.6986], [9.6519, 1.9171, 9.6422], [11.5297, 0.0211, 11.55], [5.7873, -5.7549, 5.7708], [-0.0429, 3.8496, 3.8172], [1.9126, 5.7562, 5.8556], [-0.0537, -0.0533, 7.7099], [2.0013, 2.0011, 9.5131], [4.391, 4.3934, 8.294], [5.9374, 5.9358, 9.8149], [3.8466, 0.0117, 11.5351], [5.7884, 1.9078, 13.4873], [7.7146, 3.8279, 11.5687], [1.8909, -2.006, 5.744], [-3.8301, 3.8525, 7.7073], [-1.9199, 5.7767, 9.635], [0.0058, 7.6811, 7.6985], [1.9167, 9.6522, 9.642], [0.0118, 3.8465, 11.5356], [1.9079, 5.7884, 13.4879], [3.8279, 7.714, 11.568], [-2.0055, 1.8909, 5.744], [3.8488, 3.849, 15.3891], [5.7825, 5.7828, 17.3242], [0.0206, 11.5299, 11.5501], [-5.7551, 5.7873, 5.7705], [4.7119, 4.7111, 4.954]]}}}, {"form": 2, "energy, eV": {"r²SCAN": 1.37, "PBEsol": 1.21, "RPBE": 1.57}, "in r²SCAN": {"parts": [{"part": "Lu interstitial", "neighbours": {"Lu": "1 at 2.50, 1 at 2.63", "Al": "2 at 2.56, 2 at 2.96, 1 at 3.04"}}], "other atoms far off any site, with that distance": [["Al", 0.73], ["Al", 0.73], ["Lu", 0.63]]}}], "hops, with energies likewise": [{"hop": 1, "from form": 2, "to form": 2, "moves": ["Lu goes 1.2 Å"], "saddle, eV": {"r²SCAN": 1.38, "PBEsol": 1.24, "RPBE": 1.62}, "r²SCAN Vineyard prefactor from form 1, THz": 5.3}, {"hop": 2, "from form": 2, "to form": 2, "moves": ["Lu goes 1.12 Å along about ⟨10-1⟩"], "saddle, eV": {"r²SCAN": 1.44, "PBEsol": 1.25, "RPBE": 1.55}, "r²SCAN Vineyard prefactor from form 1, THz": 5.1}, {"hop": 3, "from form": 2, "to form": 2, "moves": ["Lu goes 2.08 Å, from Lu's site to off the sites", "Lu goes 1.88 Å, from off the sites to Lu's site"], "saddle, eV": {"r²SCAN": 1.6, "PBEsol": 1.44, "RPBE": 1.82}, "r²SCAN Vineyard prefactor from form 1, THz": 12.0, "note": "To within 0.15 Å, its saddle is also that of hop 4, and they share its rate in the diffusion."}, {"hop": 4, "from form": 2, "to form": 2, "moves": ["Lu goes 2.02 Å, from Lu's site to off the sites", "Lu goes 1.91 Å, from off the sites to Lu's site"], "saddle, eV": {"r²SCAN": 1.6, "PBEsol": 1.44, "RPBE": 1.82}, "r²SCAN Vineyard prefactor from form 1, THz": 12.0, "note": "To within 0.15 Å, its saddle is also that of hop 3, and they share its rate in the diffusion."}], "directions": {"in any direction": {"the hops in one period of r²SCAN's route, each in some orientation and sense": [2, 1, 2, 1, 1, 2, 1], "limiting hop": {"r²SCAN": 2, "PBEsol": 2, "RPBE": 1}, "migration barrier, eV": {"r²SCAN": 1.44, "PBEsol": 1.25, "RPBE": 1.62, "spread": "0.37 eV, or 26% of their mean size"}, "form 1 isn't on this route, whose barrier from its own lowest form is, in eV": {"r²SCAN": 0.07, "PBEsol": 0.04, "RPBE": 0.06}, "activation energy, with its formation, eV": {"r²SCAN": 6.43, "PBEsol": 5.84, "RPBE": 6.1, "spread": "0.59 eV, or 10% of their mean size"}, "r²SCAN migration volume": -6.1, "r²SCAN barrier in the fixed cell, with the structures' own k-points and smearing, eV": {"our DFT code": 1.35, "VASP's single points on our DFT code's structures": 1.39}, "rates": {"r²SCAN unstable mode, i THz": 0.8, "r²SCAN Vineyard prefactor from form 1, in the fixed cell, THz": 5.1, "prefactor with thermal expansion, as used, THz": 1.2, "prefactor in a method with another limiting hop or lowest form, from r²SCAN's vibrations of those, with thermal expansion, as used, THz": {"RPBE": 0.69}, "log10 of the passages over one such saddle each way, per second, over the number of defects in the lowest form": {"100 °C": {"r²SCAN": -7.3, "PBEsol": -4.8, "RPBE": -10.1, "spread": 5.3}, "300 °C": {"r²SCAN": -0.5, "PBEsol": 1.1, "RPBE": -2.4, "spread": 3.5}, "400 °C": {"r²SCAN": 1.3, "PBEsol": 2.7, "RPBE": -0.3, "spread": 3.0}}}, "log10 of the defect's own diffusion coefficient at 300 °C, in cm²/s": {"r²SCAN": -16.6, "PBEsol": -15.2, "RPBE": -18.3}, "limiting saddle, in r²SCAN": {"moving atoms": [{"element": "Lu", "off the straight line": 0.14, "neighbours": {"Lu": "1 at 2.50, 2 at 2.94", "Al": "2 at 2.52, 4 at 3.09, 2 at 3.12"}, "Bader charge": 0.3, "Bader volume": 18.3}], "structure": {"elements, in order": "Al64Lu33", "positions": [[4.6601, 4.9015, 4.6601], [10.5449, -2.9198, 10.5449], [2.8624, 2.8686, 4.7919], [-2.9118, 10.5722, 10.5661], [9.0905, 4.1877, 9.0904], [6.317, 4.1876, 6.3168], [6.7496, 2.9537, 8.6577], [0.9541, 10.6573, 14.4533], [8.6712, 0.9509, 12.5454], [6.7541, 0.9757, 10.5916], [6.7429, -0.953, 12.5279], [8.6584, -0.9876, 10.6127], [4.8625, -2.9198, 4.8625], [3.0436, -2.8022, 3.0436], [10.6155, 2.8685, 12.5449], [-2.8624, 2.8685, 10.6154], [8.6585, -2.8419, 8.6585], [6.7489, -2.8418, 6.7488], [6.6954, -4.6801, 8.712], [1.0083, 3.0236, 14.399], [4.787, 8.7127, 8.6981], [10.6158, 0.9523, 14.4543], [2.8803, 6.7493, 8.6616], [4.8983, 6.6883, 6.7945], [4.8065, 4.8281, 12.5352], [2.8721, 4.8281, 10.6009], [2.9072, 2.9162, 12.5001], [4.8165, 2.9005, 10.5909], [0.9531, 0.9523, 4.7916], [-0.9944, 1.009, 2.9166], [6.7458, 6.7493, 12.527], [0.9092, -1.0153, 2.8053], [8.6649, 4.8156, 16.3667], [6.7424, 4.8156, 14.448], [6.7347, 2.8894, 16.3664], [8.6726, 2.8895, 14.4483], [4.8158, 0.9757, 8.6532], [2.862, 0.9508, 6.7362], [2.8794, -0.953, 8.6644], [4.7947, -0.9877, 6.7489], [0.9495, 8.6793, 12.5194], [-0.9675, 8.6545, 10.5656], [-0.9547, 6.716, 12.4983], [0.9608, 6.7506, 10.5831], [-2.8721, 4.8281, 4.8065], [2.8972, -2.8756, 10.5758], [2.8872, 10.6041, 12.5201], [-2.9072, 2.9162, 2.9072], [4.8417, 8.6545, 16.3748], [2.8879, 8.6793, 14.4578], [2.909, 6.716, 16.3621], [4.8243, 6.7507, 14.4466], [0.9593, 4.8156, 8.6649], [-0.9593, 4.8156, 6.7424], [-0.959, 2.8894, 8.6726], [0.9591, 2.8895, 6.7347], [0.9944, 1.0091, 12.4907], [-0.9531, 0.9523, 10.6157], [6.7946, 6.6883, 20.3057], [0.9579, -0.9544, 10.584], [-2.9121, 8.656, 8.6567], [2.9167, 1.0091, 14.4129], [-4.8984, 6.6883, 8.6128], [-2.8803, 6.7493, 6.7458], [1.9279, 1.9575, 1.9279], [3.8212, -0.0092, 3.8212], [5.6811, 1.6864, 5.681], [3.8484, -3.8386, 7.7145], [5.7778, -1.8961, 9.6295], [7.7037, 0.0029, 7.7037], [9.7263, 1.6864, 9.7263], [11.5861, -0.0092, 11.5861], [5.7758, -5.7462, 5.7758], [-0.0108, 3.8651, 3.8553], [1.9169, 5.7798, 5.7819], [0.0, 0.0027, 7.7037], [1.9268, 1.9346, 9.626], [3.82, 3.8447, 7.7142], [5.6232, 5.8505, 9.7841], [3.8796, 0.0325, 11.5277], [5.7813, 1.9346, 13.4806], [7.6932, 3.8447, 11.5874], [1.9217, -1.9239, 5.7868], [-3.8199, 3.8447, 7.6931], [-1.9169, 5.7798, 9.6254], [0.0, 7.7064, 7.7037], [1.9224, 9.6383, 9.6304], [0.0108, 3.865, 11.552], [1.9259, 5.8076, 13.4815], [3.824, 7.7362, 11.5833], [-1.9267, 1.9346, 5.7813], [3.8553, 3.8651, 15.3965], [5.7819, 5.7798, 17.3242], [0.0105, 11.5483, 11.5236], [-5.6233, 5.8505, 5.6233], [0.0001, 0.5708, 0.0], [-0.0002, -1.9328, 0.0002]]}}}}, "for reference, copper's vacancy, calculated alike": {"migration barrier, eV": {"r²SCAN": 0.81, "PBEsol": 0.82, "RPBE": 0.69}, "activation energy, with its formation, eV": {"r²SCAN": 1.96, "PBEsol": 2.07, "RPBE": 1.68}}, "doubts": ["Some of these results are doubtful; see the notes after them."], "notes_on_the_results": {"doubts": ["The potential's search left paths untried or unsettled that might be lower."]}, "run_times": ["r²SCAN relaxation of the crystal, and its stresses in each functional, in our DFT code (6 atoms): 44 s on 16 vCPUs (AMD EPYC).", "r²SCAN relaxation in our DFT code (96 atoms): 16 s on 16 vCPUs (AMD EPYC).", "r²SCAN single point, with a search for lower electronic states, in our DFT code, 3 runs (96 to 97 atoms): 212 to 596 s each on 16 vCPUs (AMD EPYC, Intel Xeon, Intel Xeon Platinum 8488C).", "PBEsol single point, with a search for lower electronic states, in our DFT code, 3 runs (96 to 97 atoms): 10 to 11 s each on one H200.", "RPBE single point, with a search for lower electronic states, in our DFT code, 3 runs (96 to 97 atoms): 11 to 12 s each on one H200.", "r²SCAN vibrations in our DFT code, 2 runs (96 atoms): 10 to 11 s each on one H200.", "search for forms and paths on a learned potential (97 atoms): 9,557 s on 16 vCPUs (AMD EPYC).", "r²SCAN single points on proposed structures in our DFT code, 5 runs (97 atoms): 44 to 157 s each on 16 vCPUs (AMD EPYC).", "r²SCAN relaxation in our DFT code, 2 runs (97 atoms): 7 to 8 s each on one H200.", "r²SCAN climbing-image elastic band in our DFT code, 5 runs (97 atoms): 18 to 30 s each on one H100.", "r²SCAN relaxation in our DFT code, 2 runs (97 atoms): 9 to 10 s each on one H100.", "r²SCAN single point, with a search for lower electronic states, in our DFT code, 2 runs (97 atoms): 13 to 14 s each on one H200.", "r²SCAN vibrations, for some of the atoms, in our DFT code, 7 runs (97 atoms): 60 to 85 s each on one H100.", "PBEsol single point, with a search for lower electronic states, in our DFT code, 2 runs (97 atoms): 88 to 91 s each on 16 vCPUs (Intel Xeon 6975P-C).", "RPBE single point, with a search for lower electronic states, in our DFT code, 4 runs (97 atoms): 12 to 13 s each on one H100.", "PBEsol single point, with a search for lower electronic states, in our DFT code, 2 runs (97 atoms): 11 to 12 s each on one H100.", "r²SCAN single point, with a search for lower electronic states, in our DFT code, 2 runs (97 atoms): 14 to 15 s each on one H100."]}